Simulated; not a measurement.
{"property": "local vibrational modes of a defect", "host": "θ-Al₂O₃", "formula": "Al2O3", "defect": "Hf on a site of Al paired with Si on a site of Al", "symbol": "Hf_Al–Si_Al", "charge": "-2", "space_group_of_the_host": "C2/m", "series": ["Local modes of Si on a site of Al paired with another defect, in θ-Al₂O₃", "Local modes of Hf_Al–Si_Al in θ-Al₂O₃, by charge", "Local modes of Hf_Al–Si_Al(-2) across hosts"], "method": "Every value is calculated by DFT, and not measured, in the plane-wave PAW program VASP 6.6.1, and is in the meta-GGA r²SCAN unless it's under another method's name. The cell has 100 sites, on the lattice of r²SCAN in our DFT code, with one mean-value k-point, a cutoff of 500 eV and the PAW files Al, Hf_sv_GW, O_GW_new and Si. Its charge has a uniform background, and its forces no correction for that. Each run began with a rough one in PBEsol, from neutral atoms, whose mismatch in charge can set off a BRMIX warning there. The form and spin that it starts from were the lowest at this charge in HSE06, in a search of many sites, shapes and spins in our DFT code, on an earlier build, in which this charge is stable for some Fermi levels. That leaves out states whose carrier spreads into the host's bands. Such a search misses a lower form in about 4% of cases. r²SCAN relaxed that start, and moved the light atom (Si#1) by ±0.02 Å along three axes. The other force constants began as the perfect supercell's in r²SCAN, with guessed springs for new bonds. Those that a local mode needs were then calculated, by further moves along it, until at least 95% of it lay along calculated moves. That analysis is by our own code. To compare methods, the screened hybrid HSE06 and the GGAs PBEsol and RPBE were each set to relax the defect in that cell, and to move one light atom there along its stiffest axis. All keep that one lattice. Each method's own would change its values. There is no dispersion term, spin–orbit coupling, temperature or zero-point expansion of the lattice.", "lab_check": "For modes of heavier atoms, r²SCAN passed a check against 45 measured lines in semiconductors, with none in an oxide. It found no mode for one. Its harmonic values of the rest were 2.0% off on average and 9% at worst, and its changes between defects in one host were 8% off, with the right sign in 269 of the 270 that were over 3%. HSE06 was about 2% off, and PBEsol and RPBE 3 to 4% too low. Over both H and heavier atoms, 45 isotope shifts were 4.6% off. Most of the measured lines were read in abstracts, reviews and tables, and no mode in a gap of the host's bands was among them.", "known_error": "In 95 defects in oxides, nitrides and other crystals with wide gaps, a cell of about twice this size changed local modes by 0.5% on average and 2.6% at most, but for one that relaxed otherwise. A 2×2×2 k-mesh changed those of about 120 defects by 0.2% on average and 3% at most. Harder PAW files at 950 eV changed 115 defects' modes by 0.5% on average and 7% at most. Moving every atom changed three defects' by at most 0.2%. A mode near a band's edge can count as local in one cell and not in another, and one can be missed if it's weakly localised, above all in a gap, or if it lies mostly on a displaced neighbour. Under 1,000 cm⁻¹ HSE06's values, which come from its forces, are now and then rough. ", "definitions": "A local mode here lies outside the perfect crystal's phonon bands (over 1% above their top, or in a gap and 2.5% clear of them), and has at least 30% of its kinetic energy on the light atoms and their neighbours. The defect's other atoms may have modes of their own, which are given apart, and only where they were calculated and lie over 2% above the bands. The point group is that of the atoms within about 3 Å of the defect, to 0.05 Å. Modes that it makes degenerate are given as one, at their mean, since the cell's shape and its k-points can split them, and can lower the point group too. Wavenumbers are harmonic unless they're called anharmonic, and are for each element's commonest isotope. Whether a mode shows in infrared absorption or Raman scattering isn't calculated. A light atom's force constants and own wavenumbers are with every other atom held, along its three principal axes, and aren't lines of a spectrum. Its quartiles are those of the wavenumbers among which its kinetic energy along that axis is shared once all atoms move. Inside the host's bands these are rough, since they rest mostly on the perfect crystal's force constants, and are no sharp lines. A small v is a vacancy.", "structure_in_r²SCAN": {"shape": "One Hf lies 0.52 Å from a 6-fold site of Al, with 6 O at 2.04 to 2.39 Å and 1 Si at 2.59 Å. One Si lies on a 4-fold site of Al, with 4 O at 1.70 to 1.99 Å. Those two atoms are 2.59 Å apart.", "point_group": "Cs", "atoms_Å": {"Si#1": "0.000 0.000 0.000", "O#2": "-0.258 0.001 1.681", "O#3": "-1.024 -1.350 -0.422", "O#4": "-1.023 1.351 -0.422", "O#5": "0.874 0.001 -1.792", "Hf#6": "2.552 0.000 -0.454"}, "largest_force_left_eV/Å": 0.004}, "electrons_in_r²SCAN": {"net_spin_μB": 0, "least_gap_within_one_spin_at_the_k_point_eV": 1.87, "energies_of_other_net_spins_above_it_unrelaxed_eV": {"2 μB": 1.6}}, "top_of_the_host's_phonon_bands_in_r²SCAN": "955 cm⁻¹, from the force constants of a perfect cell of 190 sites. Those lack the long-range field of the longest longitudinal optical waves, which may lie higher, or in a gap. Without that field a gap among the optical bands can also close, and a mode in it then isn't listed.", "local_modes": "In r²SCAN none was found about Si#1, whose motion is shared among the host's own modes, or only weakly localised.", "light_atoms_in_r²SCAN": [{"atom": "Si#1", "neighbours_Å": {"O#2": 1.701, "O#3": 1.746, "O#4": 1.746, "O#5": 1.994}, "principal_axes": [{"axis": "-1.00 0.00 0.04", "force_constant_eV/Å²": 28.4, "own_wavenumber_cm⁻¹": 525, "quartiles_cm⁻¹": [380, 470, 580]}, {"axis": "0.04 0.00 1.00", "force_constant_eV/Å²": 24.0, "own_wavenumber_cm⁻¹": 483, "quartiles_cm⁻¹": [230, 380, 610]}, {"axis": "0.00 -1.00 0.00", "force_constant_eV/Å²": 22.9, "own_wavenumber_cm⁻¹": 471, "quartiles_cm⁻¹": [280, 400, 590]}]}], "own_wavenumber_of_Si#1_along_its_stiffest_axis": {"by_method_cm⁻¹": {"r²SCAN": 525, "HSE06": 530, "PBEsol": 512, "RPBE": 518}, "methods'_range_as_%_of_their_mean": 3.4}, "bonds_by_method_Å": {"mean from Si#1 to O#2, O#3 and O#4": {"r²SCAN": 1.731, "HSE06": 1.726, "PBEsol": 1.74, "RPBE": 1.74}}, "host_crystal": {"primitive_cell_Å": ["0.0000 2.9100 0.0000", "-1.3533 0.0000 5.4554", "5.9045 -1.4550 -0.0128"], "supercell_matrices": {"100 sites": [[-2, 1, 1], [-3, -1, -1], [0, -2, 0]]}}, "run_times": ["r²SCAN relaxation, force constants and local modes, in VASP, in the small cell (100 atoms): 1,096 s on 16 vCPUs (AMD EPYC).", "HSE06 relaxation and displacements, in VASP, in the small cell (100 atoms): 2,151 s on 32 vCPUs (AMD EPYC).", "PBEsol relaxation and displacements, in VASP, in the small cell (100 atoms): 429 s on 16 vCPUs (AMD EPYC).", "RPBE relaxation and displacements, in VASP, in the small cell (100 atoms): 570 s on 16 vCPUs (AMD EPYC).", "r²SCAN single point at another spin, in VASP, in the small cell (100 atoms): 221 s on 16 vCPUs (AMD EPYC)."]}